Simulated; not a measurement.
{"formula": "Sr3AgPtO6", "space_group": "R-3c", "property": "magnetic ground state among collinear orders", "method": {"name": "r²SCAN", "program": "dft", "known_error": "On oxides and halides that come out as metals without a U in our tests, it told rightly whether a magnet has a net moment or is an antiferromagnet in 25 of 44, and gave moments to 32 of 38 that have no magnetic order. Its competing phases and elements may have used one too. Put on one zero, their energies agreed within 0.13 meV per atom in nine of ten, but about one magnetic run in fifty ended in another state."}, "notes": ["The moments are spins alone, and a site's is that within a sphere whose radius is about 0.4 of its atom's shortest bond.", "The values with spin–orbit coupling rest on a further run, with no atom moved and the spins started along c. All the others leave it out.", "Without a U, r²SCAN can turn an insulating oxide or halide with moments into a metal.", "r²SCAN can give a metal moments that are too large, or that the real one lacks, and can choose the wrong order."], "caution": "Some of these results are doubtful; see the notes after them.", "structure": {"cell": {"a": 9.561, "c": 11.875}, "sites": [["Ag", "6a", 0, 0, 0.25], ["Sr", "18e", 0.3589, 0, 0.25], ["Pt", "6b", 0, 0, 0], ["O", "36f", 0.0213, 0.1794, 0.3998]], "relaxed_in": "r²SCAN", "starting_structure": "a guess, made by putting other elements into another crystal's structure, and relaxing or resizing it with learned potentials"}, "values": {"magnetic_order": "antiferromagnetic", "kind_of_order_is_decided_in_this_method": false, "net_moment_μB_per_formula_unit": 0.0, "site_moments_μB": {"Ag": [0.17, -0.17], "Pt": [0.15, -0.15], "O": [0.08, -0.08]}, "with_spin_orbit": {"sizes_of_spin_moments_μB": {"Ag": 0.0}}, "without_it_on_the_same_k_points": {"sizes_of_spin_moments_μB": {"Ag": 0.17}}, "list_of_orders": [{"order": "the ground state's order (spins opposed in 2/3 of the Ag–Ag pairs at 5.86 Å)", "energy_meV_per_magnetic_atom": -4.2}, {"order": "parallel spins", "energy_meV_per_magnetic_atom": 0}, {"order": "no moments", "energy_meV_per_magnetic_atom": 3.1}]}, "ground_state": {"method": "r²SCAN", "program": "dft", "energy_above_hull_meV_per_atom": 0}, "notes_on_the_results": {"notes": ["By their coarse meshes of k-points, the list's energies can be several meV off.", "The magnetic order is undecided, since the lowest states are too close to rank with confidence. One of them has a net moment of 0.7 μB per formula unit, and the values are for another. Spins are parallel out to 2.97 Å, and opposed in 2/3 of the Ag–Pt pairs at 5.61 Å and in 2/3 of the Ag–Ag pairs at 5.86 Å. The spins form alternating (110) layers, 4.8 Å apart.", "This is the lowest state found from 14 collinear starts. The list's distances and energies, per Ag or Pt atom, are from rougher runs with fewer k-points, on the structure relaxed from parallel spins. With the full k-points, and relaxed only where that promised a gain, this state lies 3.3 meV per Ag or Pt atom below parallel spins. Relaxing this order promised next to no gain, so its structure is the one to which the parallel start relaxed.", "The ground state's Fermi level lies about 0.3 eV below a gap of about 2.5 eV, with 4 holes between them for every 44 atoms.", "Spin–orbit coupling takes the ground state's density of states at the Fermi level from 0.34 to 0.44 per eV per atom.", "The moments vanish in a run with spin–orbit coupling, so the magnetic order that is given may exist only without it."]}}